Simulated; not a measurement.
{"formula": "BeS", "space_group": "R3m", "property": "lattice thermal conductivity", "of": {"temperature_K": 600}, "method": {"name": "the phonons' Boltzmann equation with three-phonon, four-phonon and isotope scattering, and wave-like tunnelling between branches, on forces from r²SCAN", "program": "The DFT code, phono3py 4.13 and FourPhonon 1.3, with our own scripts for the force constants", "known_error": "Our test against measurement left out runs that failed such a check."}, "notes": ["Wavevectors q are in the reciprocal axes of the conventional cell.", "The remaining notes are on the crystal's structure and ground state.", "The gap in r²SCAN is typically 20 to 30% too narrow, by our tests."], "caution": "Some of these results are doubtful; see the notes after them.", "structure": {"cell": {"a": 3.442, "c": 168.762}, "sites": [["Be", "3a", 0, 0, 0], ["Be", "3a", 0, 0, 0.0334], ["Be", "3a", 0, 0, 0.0668], ["Be", "3a", 0, 0, 0.1168], ["Be", "3a", 0, 0, 0.1668], ["Be", "3a", 0, 0, 0.2167], ["Be", "3a", 0, 0, 0.2667], ["Be", "3a", 0, 0, 0.3167], ["Be", "3a", 0, 0, 0.3834], ["Be", "3a", 0, 0, 0.4335], ["Be", "3a", 0, 0, 0.4834], ["Be", "3a", 0, 0, 0.5334], ["Be", "3a", 0, 0, 0.5834], ["Be", "3a", 0, 0, 0.6334], ["Be", "3a", 0, 0, 0.6834], ["Be", "3a", 0, 0, 0.7501], ["Be", "3a", 0, 0, 0.8001], ["Be", "3a", 0, 0, 0.8501], ["Be", "3a", 0, 0, 0.9001], ["Be", "3a", 0, 0, 0.95], ["S", "3a", 0, 0, 0.0125], ["S", "3a", 0, 0, 0.0459], ["S", "3a", 0, 0, 0.0793], ["S", "3a", 0, 0, 0.1293], ["S", "3a", 0, 0, 0.1793], ["S", "3a", 0, 0, 0.2292], ["S", "3a", 0, 0, 0.2792], ["S", "3a", 0, 0, 0.3292], ["S", "3a", 0, 0, 0.396], ["S", "3a", 0, 0, 0.446], ["S", "3a", 0, 0, 0.4959], ["S", "3a", 0, 0, 0.5459], ["S", "3a", 0, 0, 0.5959], ["S", "3a", 0, 0, 0.6458], ["S", "3a", 0, 0, 0.6959], ["S", "3a", 0, 0, 0.7626], ["S", "3a", 0, 0, 0.8126], ["S", "3a", 0, 0, 0.8626], ["S", "3a", 0, 0, 0.9125], ["S", "3a", 0, 0, 0.9625]], "relaxed_in": "r²SCAN", "starting_structure": "a guess, made by putting other elements into another crystal's structure, and relaxing or resizing it with learned potentials"}, "values": {"conductivity_W_per_m_K": null}, "ground_state": {"method": "r²SCAN", "program": "dft", "energy_above_hull_meV_per_atom": 0, "magnetic_order": "none"}, "notes_on_the_results": {"notes": ["The conductivity isn't settled, since the mesh of phonons is too coarse for it.", "The solution itself came to 49.6 W/(m K), as a mean over directions. That and the figures below may be far off, and count as no values. The force constants were fitted to the forces in 48 randomly displaced supercells, with Born charges found by perturbation theory with r²SCAN.", "By direction, the solution came to 49.1 W/(m K) in the plane of a and b, and 50.6 along c. These values by direction aren't settled, since the mesh of phonons is too coarse for them.", "The heat capacity is 2.63 MJ/(m³ K). In displacements as large as classical thermal motion's, the cubic forces are 21% of the harmonic ones. The strongest bonds set that figure, which says little of a loosely held atom. Over all the modes, most of which carry little heat, the phonons' widths are on average 0.9% of their frequencies. Four-phonon collisions make 12% of the scattering of those that carry the heat.", "Half of the heat is carried by phonons below 149 cm⁻¹, and nine tenths below 263, in a spectrum that reaches 672 and whose widest gap runs from 377 to 503. Half is carried by free paths of over 64 nm, in modes that hold 3.0% of the heat capacity. Half is carried by phonons that are faster than 4.8 km/s, and half by those that live longer than 13 ps. These medians follow whichever modes still carry the heat, so more scattering can raise them.", "By frequency, in steps of 50 cm⁻¹ from zero, the shares of the heat are 13, 15, 24, 16, 20 and 9%, with 4% above 300. By branch, counted from the lowest at each wavevector, the first 6 carry 6, 4, 4, 5, 4 and 6%, and the other 114 together 70%.", "These are the 8 modes with the largest shares of the heat on this mesh of 147 wavevectors, each with its number of equivalent wavevectors, its frequency, speed and lifetime, and their joint share: branch 6 at q = (0, 0, 1), a wave that triples the cell, ×2, 38 cm⁻¹, 9.5 km/s, 220 ps, 4.3%; branch 17 at q = (1/7, 0, 0), ×6, 144 cm⁻¹, 8.1 km/s, 19 ps, 2.9%; branch 17 at q = (0, 1/7, 1), ×6, 142 cm⁻¹, 8.1 km/s, 18 ps, 2.8%; branch 4 at q = (0, 0, 1), a wave that triples the cell, ×2, 20 cm⁻¹, 5.0 km/s, 270 ps, 1.6%; branch 5 at q = (0, 0, 1), a wave that triples the cell, ×2, 20 cm⁻¹, 5.0 km/s, 270 ps, 1.6%; branch 1 at q = (1/7, 0, 1), ×6, 78 cm⁻¹, 4.6 km/s, 31 ps, 1.6%; branch 1 at q = (1/7, 0, 0), ×6, 79 cm⁻¹, 4.8 km/s, 26 ps, 1.5%; branch 3 at q = (0, 1/7, 1), ×6, 83 cm⁻¹, 5.0 km/s, 21 ps, 1.3%. The modes nearest Γ also stand for the longer waves that the mesh misses, so their shares, and those of the lowest frequencies, depend on the mesh.", "It would be 16% higher without four-phonon scattering, 3% higher with one isotope of each element, and 4% lower by relaxation times, which treat every collision as resisting the flow. Tunnelling between modes gives 5% of it, or 2.3 W/(m K), which is left out of the shares of the heat above. Our own correction for the longest sound waves, which phono3py's mesh samples poorly, has taken 3% off the conductivity. In grains of 100 nm, whose walls scatter every phonon, it is 28.1 W/(m K), or 57% as much. That includes 2.0 W/(m K) of tunnelling, which was calculated again with the walls' scattering added to the modes' widths. Of the heat in those grains, tunnelling aside, half is carried below 197 cm⁻¹ and nine tenths below 281, and the lowest three branches carry 11%. Tunnelling isn't calculated again for the mean values without four-phonon scattering and with one isotope of each element, but is held at 2.3 W/(m K).", "By the fitted force constants, the lowest optical mode at Γ is 30 cm⁻¹, moving the atoms mostly perpendicular to c, with 78% of its kinetic energy on S and 22% on Be; and the lowest mode of the waves that double the cell, at q = (0, 0, 3/2), is 15 cm⁻¹, moving the atoms mostly perpendicular to c, with 78% of its kinetic energy on S and 22% on Be. Under 40 cm⁻¹ the fit can be off by tens of cm⁻¹, and can hide a weak instability. A mode can be low because its atoms are heavy, so these shares needn't show which atom is held most loosely.", "In its harmonic spectrum, by frozen waves, a mode at Γ or on the zone's boundary is too soft, beside the calculation's noise, to be sure of its frequency or that it's real."]}, "run_times": {"this_property": ["Drawing of randomly displaced supercells: 6 s on 4 vCPUs (AMD EPYC).", "r²SCAN single point, 52 runs: from 16 s (120 atoms, 9 k-points) to 61 s (200 atoms, 6 k-points) on 16 vCPUs, summing to 28 min.", "r²SCAN DFPT permittivity and Born charges with their ground state (40 atoms, 49 k-points, further k-points of its own for the field's response): 2.1 min on 16 vCPUs (AMD EPYC).", "phono3py and FourPhonon, phonon Boltzmann transport with three-phonon scattering and randomly sampled four-phonon processes, after a fit of force constants to given forces (40 atoms, 147 three-phonon q-points): 12 min on 16 vCPUs (AMD EPYC).", "Together these used 11 vCPU-hours."]}}